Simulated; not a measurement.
{"material": "F-43m ZnTe(110) on P-4m2 AlInAs₂(100) [zincblende (110)]", "family": "junctions of semiconductors and insulators", "design": {"substrate": "AlInAs2", "film": "ZnTe", "fit": 1}, "method": "One abrupt interface between two stoichiometric slabs in vacuum, at 0 K, with the film strained to the substrate. Indices are on the axes of each space group's standard setting. Each crystal was relaxed beforehand in r²SCAN+rVV10 in VASP. The learned potential PET-MAD ranked its faces and endings, and with D3 chose the arrangement, and but for magnetic metals and some other magnets set the film's thinning and inner displacements and each slab's far face, which DFT holds as they are. r²SCAN+rVV10 in our DFT code (PAW, 480 eV, dipole correction) relaxed up to 6 Å on each side of the interface, and the same atoms of each slab alone, for up to three pairs of endings. The values are those of the pair with the highest work of separation less the cost of its two cuts, which is the potential's less what the bare slabs gain in DFT. Band edges are those of the unstrained bulk crystals in HSE06, plus any spin–orbit shift from r²SCAN in VASP, lined up by the atoms' potentials in each slab's middle, and followed to the interface along any field there.", "check_against_measurements": {"summary": "The valence offsets were compared with published measurements on 103 pairs, whatever face was measured, and the conduction offsets on 40, many of them derived from measured gaps. They were 0.91 and 0.93 eV off (root mean square). Half of the valence offsets were within 0.38 eV, but 19 missed by over 1 eV, and the worst by 3.9 eV. Sorted afterwards, those with a face that is said to be made neutral by a partly filled plane, or with a warning of a field, did no better than predicting no change, and those with a gap of over 6 eV were about 1.2 eV off. The work and the dipole are unchecked. About a fifth of the library was added after this comparison: most of its magnets, ordered alloys and semimetals, every crystal of over 24 atoms, and those with Pr, Nd or a noble gas.", "properties": {"valence offset": {"bar": "missed, with a mean error in a change of 0.92 eV, against a bar of 0.35 and 1.76 for predicting no change", "least_change_taken_as_resolved": "0.95 eV"}, "conduction offset": {"bar": "missed, with a mean error in a change of 0.70 eV, against a bar of 0.35 and 1.42 for predicting no change", "least_change_taken_as_resolved": "0.95 eV"}}}, "known_limit": "Our DFT code often warns that a k-mesh, which is shifted off Γ, lacks the crystal's symmetry. For 107 bulk crystals with that warning, the HSE06 gaps were within 0.1 eV of VASP's. Its effect on the slabs is untested.", "warnings": ["Under this face, AlInAs₂'s ordered cell has planes with unlike shares of In and Al, where a random alloy's are alike. So its bare levels and the values belong to this ordering and ending, and needn't be the alloy's.", "AlInAs₂ is a small ordered cell, which stands for a crystal whose mixed atoms are usually disordered. Its gap and band edges may differ from a random one's by a few tenths of an eV.", "Nothing tests how far the two crystals would react in time, or whether this interface could be grown. Other faces, endings or oxygen contents can give very different values."], "substrate": {"formula": "AlInAs2", "space_group": "P-4m2", "lattice_lengths_A": [4.14, 4.14, 5.898], "face": "(100)", "cells_in_the_ending": 1, "outer_planes_before_relaxing": "AlAs, InAs at 2.1 Å", "on_the_relaxed_bare_face": "each element's outermost atom lies at a depth of 0.0 Å for As, 0.8 Å for Al and 2.2 Å for In", "hse06_gap_eV": 1.4, "r2scan_rvv10_gap_without_spin_orbit_coupling_eV": 1.22, "spin_orbit_coupling_included": true, "bare_ionisation_energy_eV": 5.45, "bare_electron_affinity_eV": 4.05}, "film": {"formula": "ZnTe", "space_group": "F-43m", "lattice_lengths_A": [6.085, 6.085, 6.085], "face": "(110)", "cells_in_the_ending": 1, "outer_planes_before_relaxing": "ZnTe, ZnTe at 2.2 Å", "on_the_relaxed_bare_face": "each element's outermost atom lies at a depth of 0.0 Å for Te and 0.8 Å for Zn", "note": "The lattice lengths are the unstrained crystal's, and the bare levels the strained film's.", "hse06_gap_eV": 2.03, "r2scan_rvv10_gap_without_spin_orbit_coupling_eV": 1.83, "spin_orbit_coupling_included": true, "bare_ionisation_energy_eV": 5.34, "bare_electron_affinity_eV": 3.31}, "fit": "1 cell of ZnTe(110) on 1 of AlInAs₂(100), with [1-10] along [010], in 24.4 Å² and 42 atoms; the film is strained by −3.1% and −3.8% in the plane and +2.6% along its normal", "values": {"valence_offset_eV": -0.03, "conduction_offset_eV": 0.6, "work_of_separation_J_per_m2": 1.33, "shortest_distance_across_A": 2.4, "interface_dipole_eV": -0.14, "alignment": "between types I and II, as the two valence edges are nearly level"}, "standard_errors": {}, "definitions": {"valence_offset_eV": "The film's valence edge less the substrate's.", "conduction_offset_eV": "The film's conduction edge less the substrate's.", "work_of_separation_J_per_m2": "The energy to part the interface into two relaxed slabs, with the film still strained.", "shortest_distance_across_A": "The shortest distance between an atom of the substrate and one of the film.", "interface_dipole_eV": "How far joining raises the film's levels against the substrate's, from where a common vacuum level puts them."}, "search": ["the learned potential PET-MAD, with D3's dispersion, relaxed 32 placings of 2 pairs of endings, and has a work of separation of 1.38 J/m² for this one", "AlInAs₂ ends, before relaxing and in one cell of its face, in AlAs, InAs at 2.1 Å", "ZnTe ends, before relaxing and in one cell of its face, in ZnTe, ZnTe at 2.2 Å", "AlInAs₂'s indices are on its ordered cell's axes, and its (100) is the (110) face of its parent zincblende"], "other_endings": ["in the same DFT with AlInAs₂ ending in InAs, AlAs at 2.1 Å, which ranks 0.19 J/m² behind: valence offset +0.04 eV, conduction offset +0.68 eV, dipole +0.07 eV and work of separation 1.14 J/m², with a bare ionisation energy of 5.31 eV for AlInAs₂ and Zn–As nearest across (its joined cell's furthest atom, of Zn, moved 0.13 Å)"], "bonding": "shortest distance across 2.40 Å (Zn–As, the film's atom first); contacts within 1.17 times their covalent radii and 0.7 Å of both atoms' shortest: Zn–As 4.1 per nm² at 2.40 Å, Te–Al 4.1 per nm² at 2.67 Å", "structure": {"cell_A": [[4.14, 0.0, 0.0], [0.0, 5.898, 0.0], [0.0, 0.0, 56.0]], "symbols": "In As Al As In As Al As In As Al As In As Al As In As Al As In As Al As Zn Te Zn Te Zn Te Zn Te Zn Te Zn Te Zn Te Zn Te Zn Te", "substrate_atoms": 24, "positions_from_the_learned_potential_A": [[4.14, 5.46, 7.21], [2.07, 4.08, 6.56], [2.07, 2.95, 8.74], [0.0, 1.6, 8.8], [0.0, 5.88, 10.9], [2.07, 4.27, 10.86], [2.07, 2.95, 12.95], [0.0, 1.6, 12.95], [0.0, 0.0, 15.02], [2.07, 4.3, 15.02], [2.07, 2.95, 17.09], [0.0, 1.6, 17.09], [0.0, 0.0, 19.16], [2.07, 4.3, 19.16], [2.07, 2.95, 21.23], [0.0, 1.6, 21.23], [0.0, 0.0, 23.3], [2.07, 4.3, 23.3], [2.07, 2.94, 25.35], [4.14, 1.59, 25.38], [4.14, 0.01, 27.47], [2.07, 4.3, 27.4], [2.06, 2.89, 29.39], [4.13, 1.58, 29.57], [4.12, 5.48, 48.66], [2.05, 4.23, 49.44], [2.06, 3.04, 47.1], [4.13, 1.47, 46.94], [4.13, 0.04, 44.75], [2.06, 4.39, 44.82], [2.06, 3.01, 42.59], [4.13, 1.47, 42.59], [4.13, 0.06, 40.38], [2.06, 4.42, 40.38], [2.06, 3.01, 38.17], [4.13, 1.47, 38.17], [4.13, 0.06, 35.98], [2.06, 4.41, 35.96], [2.06, 3.0, 33.76], [4.13, 1.46, 33.77], [4.13, 0.16, 31.49], [2.06, 4.45, 31.56]], "relaxed_positions_A": [[4.14, 5.46, 7.21], [2.07, 4.08, 6.56], [2.07, 2.95, 8.74], [0.0, 1.6, 8.8], [0.0, 5.88, 10.9], [2.07, 4.27, 10.86], [2.07, 2.95, 12.95], [0.0, 1.6, 12.95], [0.0, 0.0, 15.02], [2.07, 4.3, 15.02], [2.07, 2.95, 17.09], [0.0, 1.6, 17.09], [0.0, 0.0, 19.16], [2.07, 4.3, 19.16], [2.07, 2.95, 21.23], [0.0, 1.6, 21.23], [0.0, 0.0, 23.3], [2.07, 4.3, 23.3], [2.07, 2.94, 25.35], [4.14, 1.59, 25.38], [4.14, 0.01, 27.47], [2.07, 4.3, 27.4], [2.06, 2.89, 29.39], [4.13, 1.58, 29.57], [4.12, 5.48, 48.66], [2.05, 4.23, 49.44], [2.06, 3.04, 47.1], [4.13, 1.47, 46.94], [4.13, 0.04, 44.75], [2.06, 4.39, 44.82], [2.06, 3.01, 42.59], [4.13, 1.47, 42.59], [4.13, 0.06, 40.38], [2.06, 4.42, 40.38], [2.06, 3.01, 38.17], [4.13, 1.47, 38.17], [4.13, 0.06, 35.98], [2.06, 4.41, 35.96], [2.06, 3.0, 33.76], [4.13, 1.46, 33.77], [4.13, 0.16, 31.49], [2.06, 4.45, 31.56]], "largest_force_eV_per_A": 0.078}, "run_times": ["structure search with the learned potential PET-MAD and D3 (42 atoms): 88 s on 16 vCPUs (AMD EPYC).", "r²SCAN+rVV10 potentials and edges of a bulk crystal in our DFT code, 2 runs (2 to 4 atoms): 4 s each on 16 vCPUs (AMD EPYC).", "HSE06 band edges of a bulk crystal in our DFT code, 2 runs (2 to 4 atoms): 7 to 26 s each on 16 vCPUs (AMD EPYC, Intel Xeon).", "r²SCAN+rVV10 relaxation of a slab in our DFT code, 5 runs (18 to 42 atoms): 27 to 61 s each on 16 vCPUs (AMD EPYC).", "r²SCAN+rVV10 single point of a slab in our DFT code, 5 runs (18 to 42 atoms): 17 to 51 s each on 16 vCPUs (AMD EPYC)."]}